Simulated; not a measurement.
{"property": "how strain changes a point defect's energies", "host": "wurtzite GaN", "formula": "GaN", "defect": "an interstitial F paired with an interstitial H", "symbol": "F_i–H_i", "method": "Plane-wave PAW DFT, in a supercell of 156 sites with one k-point away from Γ, Gaussian smearing of 0.01 eV and no symmetry, at 0 K and without vibrations, dispersion or spin–orbit coupling. Each charge starts from its own lowest site, structure and spin, which a search of many sites, rebonded shapes and random moves had found in r²SCAN and HSE06, without strain and with an older build. HSE06 relaxed the atoms to 0.005 eV/Å without strain, and to 0.01 at each strain of the series. DD-r²SCAN and r²SCAN each moved the atoms again, without strain. Each method has its own lattice and elastic constants, and its cutoff's middle is 510 eV in HSE06, 570 eV in DD-r²SCAN and 570 eV in r²SCAN. DD-r²SCAN is a dielectric-dependent global hybrid on r²SCAN, whose 18.4% of exact exchange is the inverse of r²SCAN's optical permittivity. G₀W₀ gives only the slope of the host's gap, on r²SCAN's orbitals and lattice and among 6×6×2 k-points, and warned that its gap or screening isn't converged. Each relaxed cell was searched for lower electronic states. A strained one starts from the unstrained structure and magnetic order, so another form may come lower under strain. Dipoles come from the stress less the perfect supercell's, averaged over the defect's own symmetry.", "known_error": "Against measurements, and as a share of their mean size, HSE06 missed the volumes of 12 dopants in Si, Ge, GaAs and diamond by 20% on average, the pressure shifts of 16 levels in Si, Ge, GaAs and InP by 19%, and the traceless dipoles of 6 defects in Si and diamond by 26%, with every clear sign right. Most of those levels' shifts are largely the band's own. No other host was checked, and so no oxide or nitride.", "definitions": "Strain and stress are positive in tension. The conventional cell's a lies along x and its b in the plane of x and y, and tensors are listed as xx, yy, zz, yz, xz and xy. The elastic dipole is minus the formation energy's slope in the strain, with the atoms' chemical potentials fixed. The relaxation volume is that energy's slope in the pressure, where 1 Å³ is 6.24 meV/GPa. It's the crystal's change of volume at a fixed number of sites. An atom's listed neighbours are only its nearest, and may leave out bonds that are over about a tenth longer. Under biaxial strain the crystal is a film on the named plane with a free face, and under uniaxial stress a bar along the named direction with free sides, both by linear elasticity. Slopes are for the printed orientation under each equivalent plane or direction. The series takes at each sign the one that lowers the energy most, as if the defect could turn. The values hold only for the printed form and its copies under the host's symmetry. Any form on an unlike site or along an unlike bond (basal instead of along c, or the reverse) wasn't strained, though it can lie close in energy and have slopes of the other sign.", "notes": ["By the search it can also take the charge +1 and +2, at which it wasn't strained."], "host_crystal": {"space_group": "P6_3mc", "a_b_c_Å": {"HSE06": [3.185, 3.185, 5.178], "DD-r²SCAN": [3.171, 3.171, 5.157], "r²SCAN": [3.184, 3.184, 5.184]}, "volume_per_atom_Å3": {"HSE06": 11.37, "DD-r²SCAN": 11.23, "r²SCAN": 11.38}, "bulk_modulus_GPa": {"HSE06": 199, "DD-r²SCAN": 209, "r²SCAN": 196}, "elastic_constants_in_HSE06_GPa": {"C11": 368, "C12": 134, "C13": 96, "C33": 402, "C44": 101, "C66": 117}, "band_gap_eV": {"HSE06": 3.22, "DD-r²SCAN": 3.81, "r²SCAN": 2.37}, "gap_under_pressure_meV_per_GPa": {"HSE06": 38.6, "DD-r²SCAN": 37.6, "r²SCAN": 35.7, "G₀W₀": 46.2}}, "states": [{"charge": 0, "net_spin_μB": 0, "structure_in_HSE06": {"point_group_within_0.1_Å": "m", "in_words": "One F lies between the sites, with 1 H at 1.89 Å, 1 Ga at 1.94 Å, 2 Ga at 2.15 Å and 1 N at 2.31 Å. One H lies between the sites, with 1 N at 1.00 Å. One Ga has 3 N at 1.91 to 1.93 Å, 1 F at 1.94 Å and 1 H at 2.06 Å, and lies 0.63 Å from a site of Ga, which in the perfect crystal has 4 neighbours at a mean 1.95 Å. The host's other largest moves are N by 0.47 Å.", "nearest_atoms_Å": ["F -0.90 0.52 0.26", "Ga 0.26 -0.15 -1.14", "H 0.64 -0.37 0.88", "N 0.52 -0.30 1.88", "N 0.44 1.74 -1.35", "N -1.29 -1.25 -1.35", "N 1.93 -1.11 -1.17", "Ga -1.19 2.51 -0.51", "Ga -2.77 -0.22 -0.51"]}, "Bader_charges_and_volumes_in_HSE06": "F -0.85 e and 8.8 Å³; H +0.29 e and 2.7 Å³; Ga +1.72 e and 8.7 Å³; the perfect host's Ga +1.69 e and 9.1 Å³; the perfect host's N -1.69 e and 13.7 Å³", "elastic_dipole_eV": {"HSE06": [11.4, 11.6, 24.1, -1.2, 2.0, 0.2], "DD-r²SCAN": [11.7, 11.9, 24.5, -1.2, 2.1, 0.2], "r²SCAN": [11.4, 11.5, 23.8, -1.1, 1.9, 0.1]}, "relaxation_volume_Å3": {"HSE06": 12.7, "DD-r²SCAN": 12.3, "r²SCAN": 12.7}, "slopes_of_the_formation_energy": {"meV_per_%_of_biaxial_strain": {"(0 0 1)": {"HSE06": -114, "DD-r²SCAN": -117, "r²SCAN": -117}}, "meV_per_%_of_strain_under_uniaxial_stress": {"[1 0 0], [0 1 0]": {"HSE06": -37, "DD-r²SCAN": -38, "r²SCAN": -39}, "[1 1 0]": {"HSE06": -42, "DD-r²SCAN": -42, "r²SCAN": -41}}}}], "agreement_of_the_methods": "Each of the defect's volumes and slopes has 3 methods. Of the 4 that aren't close to zero, they agree on every sign, and their range is a median 3% of the largest size.", "series_in_HSE06": {"hydrostatic_pressure": {"volume_change_%": [-1.5, 0.0, 1.5], "pressure_GPa": [3.09, 0.0, -2.88], "band_gap_eV": [3.341, 3.225, 3.11], "charge_0": {"change_in_formation_energy_meV": [239, 0, -232], "mean_distance_from_F_to_its_1_nearest_H_Å": [1.895, 1.889, 1.881], "mean_distance_from_H_to_its_1_nearest_N_Å": [1.003, 1.003, 1.003]}}, "biaxial_strain_on_(0 0 1)": {"strain_%": [-2.0, -1.0, 0.0, 1.0, 2.0], "stress_GPa": [-9.77, -4.71, 0.0, 4.37, 8.4], "volume_change_per_unit_strain": 1.52, "band_gap_eV": [3.321, 3.282, 3.225, 3.094, 2.944], "charge_0": {"change_in_formation_energy_meV": [228, 114, 0, -114, -228], "mean_distance_from_F_to_its_1_nearest_H_Å": [1.847, 1.872, 1.889, 1.905, 1.929], "mean_distance_from_H_to_its_1_nearest_N_Å": [1.002, 1.002, 1.003, 1.003, 1.004]}}, "uniaxial_stress_along_[1 0 0]_unless_another_is_named": {"strain_%": [-1.0, 0.0, 1.0], "stress_GPa": [-3.15, 0.0, 3.02], "volume_change_per_unit_strain": 0.52, "band_gap_eV": [3.206, 3.225, 3.166], "charge_0": {"direction": ["[1 0 0]", null, "[1 1 0]"], "change_in_formation_energy_meV": [38, 0, -42], "mean_distance_from_F_to_its_1_nearest_H_Å": [1.877, 1.889, 1.885], "mean_distance_from_H_to_its_1_nearest_N_Å": [1.003, 1.003, 1.003]}}}, "run_times": ["HSE06 relaxation and search for lower states of the perfect supercell, in the DFT code (156 atoms): 30 s on one H200.", "HSE06 relaxation and search for lower states, in the DFT code (158 atoms): 32 s on one H200.", "HSE06 relaxations and searches for lower states under strain of the perfect supercell, in the DFT code, 3 runs (156 atoms): 46 to 88 s each on one H200.", "HSE06 relaxations and searches for lower states under strain of the perfect supercell, in the DFT code (156 atoms): 52 s on one H100.", "HSE06 relaxations and searches for lower states under strain, in the DFT code (158 atoms): 211 s on one H200.", "DD-r²SCAN relaxation and search for lower states of the perfect supercell, in the DFT code (156 atoms): 40 s on one H200.", "DD-r²SCAN relaxation and search for lower states, in the DFT code (158 atoms): 42 s on one H200.", "r²SCAN relaxation and search for lower states of the perfect supercell, in the DFT code (156 atoms): 181 s on 8 vCPUs (AMD EPYC).", "r²SCAN relaxation and search for lower states, in the DFT code (158 atoms): 133 s on 8 vCPUs (AMD EPYC)."]}